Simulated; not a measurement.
{"formula": "MgIr3Al2", "space_group": "Cmmm", "property": "plasma frequency and Fermi velocity", "method": {"name": "r²SCAN", "program": "Our DFT code and BoltzTraP2 26.3.1", "known_error": "In our tests on 28 metals, its plasma frequencies missed the measured ones by 13% in the median and were mostly too high, most of all in the magnets Fe and FeSn, at 1.7 and 2.6 times the measured."}, "notes": ["BoltzTraP2 interpolated the bands from 399 irreducible k-points. The sums over the Fermi surface are at 300 K, without spin–orbit coupling. The plasma frequency is Drude's, unscreened. All electrons are taken to have one mean free path λ, which isn't calculated. Correlations that make electrons heavier are left out."], "values": {"plasma_frequency_eV": 6.2, "rms_fermi_velocity_1e5_m_per_s": 11.0, "resistivity_times_mean_free_path_1e-16_ohm_m2": 14.4, "lowest_plasma_frequency_eV": 5.79, "highest_plasma_frequency_eV": 6.53, "resistivity_times_mean_free_path_along_best_axis_1e-16_ohm_m2": 13.0, "resistivity_times_mean_free_path_along_worst_axis_1e-16_ohm_m2": 17.0}, "structure": {"cell": {"a": 4.278, "b": 12.787, "c": 3.01}, "sites": [["Mg", "2a", 0, 0, 0], ["Ir", "2c", 0.5, 0, 0.5], ["Ir", "4j", 0, 0.1719, 0.5], ["Al", "4i", 0, 0.3357, 0]], "relaxed_in": "r²SCAN", "starting_structure": "a guess, made by putting other elements into another crystal's structure, and relaxing or resizing it with learned potentials"}, "ground_state": {"method": "r²SCAN", "program": "our DFT code", "energy_above_hull_meV_per_atom": 0, "magnetic_order": "none"}, "notes_on_the_results": {"notes": ["The plasma frequency is 6.53 eV along c, 6.28 along a and 5.79 along b, with a root mean square of 6.20. On their own k-mesh, these sums have 0.17 states per eV and atom at the Fermi level.", "The resistivity times λ is 13.0 × 10⁻¹⁶ Ω m² along c, 13.7 along a and 17.0 along b, with a harmonic mean of 14.4.", "The remaining notes are on the crystal's structure and ground state.", "An estimate puts this formula's other structure higher. It rests on a stored DFT result in ABINIT's r²SCAN, shifted by a fit to the scale of our DFT code's r²SCAN. Only the shift depends on a structure that a learned potential relaxed."]}, "run_times": {"this_property": ["Our DFT code, r²SCAN single point with band energies, 2 runs (6 atoms, 486 k-points): 13 s (bands at 156 k-points) and 18 s (bands at 320 k-points) on 4 vCPUs (AMD EPYC).", "Our DFT code, r²SCAN single point with band energies (6 atoms, 486 k-points, bands at 399 k-points): 7 s on 16 vCPUs (AMD EPYC).", "BoltzTraP2, band interpolation and Boltzmann transport, 2 runs (6 atoms, 4 bands): 10 s (156 irreducible k-points) and 10 s (399 irreducible k-points) on 4 vCPUs (Intel Xeon).", "Together these used 5.3 vCPU-minutes."]}}